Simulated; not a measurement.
{"series": "Adsorption of the methylchlorosilanes on fluorinated bixbyite In₂O₃(111), with 3.4 bridging F per nm²", "what_changes": "the number of Cl", "about": "These values are gathered from the members' own records, and the series may have further members that aren't given here. A pair of members is compared in the methods that have both. The methods disagree on it if two put it in opposite orders, each by more than any stated margin, and it's otherwise too close to tell if one is within that margin. Signs are counted likewise. A percentage is null where the mean size is within the margin. Agreement between methods doesn't show that they're right.", "quantities": [{"quantity": "adsorption energy, in eV", "methods_and_checks": ["Plane-wave PAW DFT, with one adsorbate in a periodic slab's cell. A learned potential proposed the poses, r²SCAN+rVV10 relaxed the best, and the other functionals took its lowest structure, which they relaxed again on metals and left as it was elsewhere, so another form may be lower in them. Each value is for the lowest structure found in which the adsorbate stays whole, counted from the clean slab and the free adsorbate, and is negative for binding. A member that reacted in every start, or in effect in its lowest structure, is missing. Reactions weren't searched for and no barrier was calculated, so a member with no remark on a lower product may be only metastable too. Members can also differ in their cell, as each one's coverage shows, and unlike surfaces in their slab's thickness and in how fully they're ended."], "members": [{"member": "SiMe4", "note": "0.6 per nm²; no bond to the surface; its class is unchecked against measurements; its own record has a doubt", "r²SCAN+rVV10": -0.71, "rev-vdW-DF2": -0.52, "RPBE-D3": -0.5, "HSE06-D3": -0.79, "ωB97M-V": -0.71}, {"member": "SiMe3Cl", "note": "0.6 per nm²; Cl bonded to the surface's In at 2.80 Å; the search also met a lower product of a reaction, at -1.99 eV in r²SCAN+rVV10; its class is unchecked against measurements", "r²SCAN+rVV10": -0.93, "rev-vdW-DF2": -0.78, "RPBE-D3": -0.77, "HSE06-D3": -1.01, "ωB97M-V": -0.95}, {"member": "SiCl4", "note": "0.6 per nm²; Si bonded to the surface's F at 1.64 Å, with 2 In–F bonds of the slab opened; the search also met a lower product of a reaction, at -1.98 eV in r²SCAN+rVV10; its class is unchecked against measurements", "r²SCAN+rVV10": -1.08, "rev-vdW-DF2": -0.68, "RPBE-D3": -0.37, "HSE06-D3": -1.17, "ωB97M-V": -1.09}], "agreement": {"margin": 0.05, "all methods": {"on_each_member's_sign": {"agree": 3, "disagree": 0}, "on_each_pair's_order": {"agree": 1, "disagree": 2}}, "rev-vdW-DF2 against r²SCAN+rVV10": {"on_each_member's_sign": {"agree": 3, "disagree": 0}, "on_each_pair's_order": {"agree": 2, "disagree": 1}, "mean_difference": 0.247, "mean_absolute_difference_as_percent_of_the_mean_size": 27.2, "mean_absolute_difference_in_changes_between_members_as_percent_of_their_mean_size": 67.6}, "RPBE-D3 against r²SCAN+rVV10": {"on_each_member's_sign": {"agree": 3, "disagree": 0}, "on_each_pair's_order": {"agree": 1, "disagree": 2}, "mean_difference": 0.36, "mean_absolute_difference_as_percent_of_the_mean_size": 39.7, "mean_absolute_difference_in_changes_between_members_as_percent_of_their_mean_size": 148.6}, "HSE06-D3 against r²SCAN+rVV10": {"on_each_member's_sign": {"agree": 3, "disagree": 0}, "on_each_pair's_order": {"agree": 3, "disagree": 0}, "mean_difference": -0.0833, "mean_absolute_difference_as_percent_of_the_mean_size": 9.2, "mean_absolute_difference_in_changes_between_members_as_percent_of_their_mean_size": 2.7}, "ωB97M-V against r²SCAN+rVV10": {"on_each_member's_sign": {"agree": 3, "disagree": 0}, "on_each_pair's_order": {"agree": 3, "disagree": 0}, "mean_difference": -0.01, "mean_absolute_difference_as_percent_of_the_mean_size": 1.1, "mean_absolute_difference_in_changes_between_members_as_percent_of_their_mean_size": 5.4}}}]}